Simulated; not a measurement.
{"formula": "AuCr4Se8", "space_group": "F-43m", "property": "orbital make-up of the electronic states", "method": {"name": "r²SCAN, with Löwdin's projections of the states", "program": "our DFT code", "known_error": "In our tests on 61 crystals, our DFT code and VASP agreed within 0.05 eV on a centre and 1 point on a share nine times in ten, but another choice of orbitals often changes a share by 10 to 60% of itself, and typically moves a centre by 0.1 eV, or by 0.3 for an early metal's d and 0.7 for a metal's p."}, "notes": ["Our DFT code projects the states on free atoms' orbitals, made orthogonal by Löwdin's method, and our own script averages over energy, so counts and shares are approximate.", "A shell's centre is the mean energy of the middle 80% of its filled states, over all its element's atoms, and its marks are the means around their 10% and 90% points. Its count includes its share of the bonds, so a formally empty shell has one too.", "Energies are from the Fermi level, and states are counted down to −12 eV, or −17 for Cr 3d and Se 4p. A shell may have gaps between its marks, so its centre is a mean and needn't be a level. Weight in a distant band can pull a mark far out, and the centre too.", "Densities of states are of both spins, and are converged to about 5%, except beside narrow peaks and in dips. Those at the Fermi level are averaged over about 0.1 eV, so beside a steep edge they take in its tail.", "The rest of the states lies in shells that aren't named, such as most elements' outer s, or in no orbital, as between the atoms. Most metals' empty p shells aren't projected on, so their neighbours' counts and shares take in part of that weight.", "These states are calculated without spin–orbit coupling, which would split Au 5d and Se 4p.", "The remaining notes are on the crystal's structure and ground state.", "Without a U, r²SCAN can turn an insulating sulfide or selenide with moments into a metal, as r²SCAN did GaV₄S₈ in our tests, though most such metals had no gap in HSE06 either.", "r²SCAN can give a metal moments that are too large, or that the real one lacks, and can choose the wrong order."], "structure": {"cell": {"a": 10.429}, "sites": [["Au", "4a", 0, 0, 0], ["Cr", "16e", 0.3817, 0.3817, 0.3817], ["Se", "16e", 0.1383, 0.1383, 0.1383], ["Se", "16e", 0.6198, 0.6198, 0.6198]], "relaxed_in": "r²SCAN", "starting_structure": "a guess, made by putting other elements into a known structure and scaling its cell"}, "values": {"filled_shells": {"Au 5d": {"electrons_per_atom": 9.4, "centre_eV": -3.98, "lower_mark_eV": -5.2, "upper_mark_eV": -1.5}, "Cr 3d": {"electrons_per_atom": 4.8, "centre_eV": -1.96, "lower_mark_eV": -4.7, "upper_mark_eV": -0.7}, "Se 4p": {"electrons_per_atom": 4.5, "centre_eV": -2.72, "lower_mark_eV": -5.0, "upper_mark_eV": -0.7}}, "states_at_the_fermi_level_per_eV_per_atom": 0.46, "mean_states_per_eV_per_atom_in_ranges_from_the_fermi_level": {"−1.5 to 0 eV": 0.93, "−0.3 to 0 eV": 0.57, "0 to 0.3 eV": 0.27, "0 to 1.5 eV": 0.17}, "shares_at_the_fermi_level_percent": {"Se 4p": 61, "Cr 3d": 26, "Au 5d": 9, "the rest": 5}, "states_at_the_fermi_level_per_eV_per_atom_of_its_element": {"Au 5d": 0.51, "Cr 3d": 0.39, "Se 4p": 0.45}}, "ground_state": {"method": "r²SCAN", "program": "our DFT code", "energy_above_hull_meV_per_atom": 46, "magnetic_order": "ferromagnetic"}, "notes_on_the_results": {"notes": ["Within 1.5 eV of the Fermi level the density of states, per eV and atom and averaged over about 0.1 eV, is highest (1.46) at −1.40 eV. It stays above half of that from −2.93 to −0.53 eV, which reaches beyond those 1.5 eV. Within 1.5 eV of the Fermi level it is lowest (0.004) at +1.00 eV."]}, "run_times": {"this_property": ["Our DFT code, r²SCAN single point with density of states (13 atoms, 6×6×6 k-mesh, 11×11×11 k-mesh for the density of states, spin-polarised): 40 s on 16 vCPUs (AMD EPYC)."]}}